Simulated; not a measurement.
{"material": "Pnma SrGd₂O₄(100) on C2/c Y₂SiO₅(10-1)", "family": "junctions of semiconductors and insulators", "design": {"substrate": "Y2SiO5", "film": "SrGd2O4", "fit": 1}, "method": "One abrupt interface between two stoichiometric slabs in vacuum, at 0 K, with the film strained to the substrate. Indices are on the axes of each space group's standard setting. Each crystal was relaxed beforehand in r²SCAN+rVV10 in VASP. The learned potential PET-MAD ranked its faces and endings, and with D3 chose the arrangement, and but for magnetic metals and some other magnets set the film's thinning and inner displacements and each slab's far face, which DFT holds as they are. r²SCAN+rVV10 in our DFT code (PAW, 480 eV, dipole correction) relaxed up to 6 Å on each side of the interface, and the same atoms of each slab alone, for up to three pairs of endings. The values are those of the pair with the highest work of separation less the cost of its two cuts, which is the potential's less what the bare slabs gain in DFT. Band edges are those of the unstrained bulk crystals in HSE06, plus any spin–orbit shift from r²SCAN in VASP, lined up by the atoms' potentials in each slab's middle, and followed to the interface along any field there.", "check_against_measurements": {"summary": "The valence offsets were compared with published measurements on 103 pairs, whatever face was measured, and the conduction offsets on 40, many of them derived from measured gaps. They were 0.91 and 0.93 eV off (root mean square). Half of the valence offsets were within 0.38 eV, but 19 missed by over 1 eV, and the worst by 3.9 eV. Sorted afterwards, those with a face that is said to be made neutral by a partly filled plane, or with a warning of a field, did no better than predicting no change, and those with a gap of over 6 eV were about 1.2 eV off. The work and the dipole are unchecked. About a fifth of the library was added after this comparison: most of its magnets, ordered alloys and semimetals, every crystal of over 24 atoms, and those with Pr, Nd or a noble gas.", "properties": {"valence offset": {"bar": "missed, with a mean error in a change of 0.92 eV, against a bar of 0.35 and 1.76 for predicting no change", "least_change_taken_as_resolved": "0.95 eV"}, "conduction offset": {"bar": "missed, with a mean error in a change of 0.70 eV, against a bar of 0.35 and 1.42 for predicting no change", "least_change_taken_as_resolved": "0.95 eV"}}}, "known_limit": "Where our DFT code holds a lanthanide's 4f shell in the core, it uses pslibrary's PAW files with an added f projector. That projector was set by agreement with VASP, so a repeat in VASP isn't wholly independent. Our DFT code often warns that a k-mesh, which is shifted off Γ, lacks the crystal's symmetry. For 107 bulk crystals with that warning, the HSE06 gaps were within 0.1 eV of VASP's. Its effect on the slabs is untested.", "warnings": ["The 4f electrons of Gd are held in the core, as for a trivalent atom, by pslibrary's PAW files with an added f projector that was set by agreement with VASP.", "Only those faces of Y₂SiO₅ that have small cells were tried, so it may have one of lower energy.", "Only those faces of SrGd₂O₄ that have small cells were tried, so it may have one of lower energy.", "Nothing tests how far the two crystals would react in time, or whether this interface could be grown. Other faces, endings or oxygen contents can give very different values."], "caution": "Some of these results are doubtful; see the notes after them.", "substrate": {"formula": "Y2SiO5", "space_group": "C2/c", "lattice_lengths_A": [14.412, 6.704, 10.377], "face": "(10-1)", "cells_in_the_ending": 1, "outer_planes_before_relaxing": "O₂, Y₂O₂ at 0.4 Å, Si₂O₂ at 1.2 Å, Y₂O₂ at 1.8 Å", "on_the_relaxed_bare_face": "each element's outermost atom lies at a depth of 0.0 Å for O, 0.6 Å for Y and 1.1 Å for Si", "hse06_gap_eV": 6.56, "r2scan_rvv10_gap_without_spin_orbit_coupling_eV": 5.42, "spin_orbit_coupling_included": true, "bare_ionisation_energy_eV": 7.17, "bare_electron_affinity_eV": 0.61}, "film": {"formula": "SrGd2O4", "space_group": "Pnma", "lattice_lengths_A": [10.054, 3.45, 11.98], "face": "(100)", "cells_in_the_ending": 1, "outer_planes_before_relaxing": "Sr, O at 0.4 Å, O at 1.2 Å, Gd₂O at 1.7 Å (the cut goes through a plane of Sr₂, and leaves it partly filled, with Sr)", "on_the_relaxed_bare_face": "each element's outermost atom lies at a depth of 0.0 Å for Sr, 0.2 Å for O and 1.4 Å for Gd", "note": "The lattice lengths are the unstrained crystal's, and the bare levels the strained film's.", "hse06_gap_eV": 5.09, "r2scan_rvv10_gap_without_spin_orbit_coupling_eV": 4.07, "spin_orbit_coupling_included": true, "bare_ionisation_energy_eV": 4.99, "bare_electron_affinity_eV": -0.1}, "fit": "2 cells of SrGd₂O₄(100) on 1 of Y₂SiO₅(10-1), with [010] along [010], in 83.7 Å² and 240 atoms; the film is strained by +4.2% and −2.9% in the plane and +0.4% along its normal", "values": {"valence_offset_eV": 1.59, "conduction_offset_eV": 0.12, "work_of_separation_J_per_m2": 1.21, "shortest_distance_across_A": 2.21, "interface_dipole_eV": -0.6, "alignment": "between types I and II, as the two conduction edges are nearly level"}, "standard_errors": {}, "definitions": {"valence_offset_eV": "The film's valence edge less the substrate's.", "conduction_offset_eV": "The film's conduction edge less the substrate's.", "work_of_separation_J_per_m2": "The energy to part the interface into two relaxed slabs, with the film still strained.", "shortest_distance_across_A": "The shortest distance between an atom of the substrate and one of the film.", "interface_dipole_eV": "How far joining raises the film's levels against the substrate's, from where a common vacuum level puts them."}, "search": ["the learned potential PET-MAD, with D3's dispersion, relaxed 32 placings of 2 pairs of endings, and has a work of separation of 1.31 J/m² for this one", "Y₂SiO₅ ends, before relaxing and in one cell of its face, in O₂, Y₂O₂ at 0.4 Å, Si₂O₂ at 1.2 Å, Y₂O₂ at 1.8 Å", "SrGd₂O₄ ends, before relaxing and in one cell of its face, in Sr, O at 0.4 Å, O at 1.2 Å, Gd₂O at 1.7 Å (the cut goes through a plane of Sr₂, and leaves it partly filled, with Sr)", "the potential has no spin, and was given Y in place of Gd"], "other_endings": ["in the same DFT with Y₂SiO₅ ending in O₄, Y₂ at 0.4 Å, Si₂O₂ at 1.0 Å, Y₂O₂ at 1.7 Å, which ranks 0.12 J/m² behind: valence offset +0.98 eV, conduction offset −0.49 eV, dipole −2.22 eV and work of separation 0.96 J/m², with a bare ionisation energy of 8.19 eV for Y₂SiO₅ and O–Y nearest across (its joined cell's furthest atom, of O, moved 0.92 Å)"], "bonding": "shortest distance across 2.21 Å (O–Y, the film's atom first); contacts within 1.17 times their covalent radii and 0.7 Å of both atoms' shortest: O–Y 3.6 per nm² at 2.21–2.46 Å, Gd–O 3.6 per nm² at 2.45–2.53 Å, Sr–O 6.0 per nm² at 2.57–2.77 Å, Sr–Si 1.2 per nm² at 3.26 Å", "structure": {"cell_A": [[6.704, 0.0, 0.0], [0.0, 12.488, 0.0], [0.0, 0.0, 53.76]], "symbols": "O O O O Y Y Si Si O O Y Y O O O O O O O O Y Y O O Si Si Y Y O O O O O O O O Y Y Si Si O O Y Y O O O O O O O O Y Y O O Si Si Y Y O O O O O O O O Y Y Si Si O O Y Y O O O O O O O O Y Y O O Si Si Y Y O O O O O O O O Y Y Si Si O O Y Y O O O O O O O O Y Y O O Si Si Y Y O O O O Sr O O Gd Gd O O O O Gd Gd O O Sr Sr O O Gd Gd O O O O Gd Gd O O Sr Sr O O Gd Gd O O O O Gd Gd O O Sr Sr O O Gd Gd O O O O Gd Gd O O Sr Sr O O Gd Gd O O O O Gd Gd O O Sr Sr O O Gd Gd O O O O Gd Gd O O Sr Sr O O Gd Gd O O O O Gd Gd O O Sr Sr O O Gd Gd O O O O Gd Gd O O Sr", "substrate_atoms": 128, "positions_from_the_learned_potential_A": [[6.11, 12.44, 6.75], [3.95, 6.2, 6.74], [1.37, 5.32, 7.18], [1.98, 11.56, 7.18], [4.15, 11.78, 7.33], [5.9, 5.54, 7.33], [2.78, 5.9, 7.81], [0.57, 12.14, 7.81], [6.0, 3.56, 7.94], [4.06, 9.8, 7.94], [1.89, 9.42, 8.45], [1.46, 3.18, 8.44], [3.22, 4.62, 8.75], [0.14, 10.86, 8.76], [2.46, 7.21, 8.76], [0.9, 0.96, 8.75], [4.38, 12.09, 9.47], [5.68, 5.85, 9.47], [3.31, 2.07, 9.59], [0.04, 8.31, 9.59], [5.1, 9.9, 9.86], [4.96, 3.65, 9.86], [0.61, 3.32, 10.38], [2.74, 9.56, 10.38], [3.93, 0.82, 10.42], [6.12, 7.07, 10.42], [2.55, 7.39, 11.04], [0.8, 1.15, 11.04], [5.23, 1.47, 11.18], [4.82, 7.71, 11.18], [0.48, 6.57, 11.54], [2.87, 0.33, 11.54], [2.92, 5.27, 11.78], [0.43, 11.52, 11.78], [4.77, 10.41, 12.18], [5.29, 4.16, 12.18], [0.85, 4.43, 12.25], [2.5, 10.67, 12.25], [6.09, 11.03, 12.93], [3.96, 4.79, 12.93], [2.7, 8.52, 13.0], [0.65, 2.27, 13.0], [5.06, 1.94, 13.48], [4.99, 8.19, 13.48], [0.01, 9.72, 13.67], [3.34, 3.47, 13.67], [5.72, 12.25, 13.92], [4.33, 6.0, 13.92], [0.98, 4.72, 14.51], [2.37, 10.96, 14.51], [6.7, 7.25, 14.76], [3.36, 1.0, 14.76], [1.64, 2.53, 14.95], [1.71, 8.78, 14.95], [4.0, 8.45, 15.43], [6.06, 2.2, 15.43], [0.61, 5.93, 15.5], [2.74, 12.18, 15.5], [5.86, 0.05, 16.17], [4.2, 6.29, 16.17], [1.94, 6.56, 16.24], [1.41, 0.31, 16.24], [3.79, 11.69, 16.64], [6.27, 5.44, 16.64], [6.27, 10.4, 16.84], [3.79, 4.16, 16.84], [1.41, 3.05, 17.25], [1.94, 9.29, 17.25], [4.2, 9.55, 17.32], [5.86, 3.31, 17.32], [2.74, 3.67, 17.99], [0.61, 9.91, 17.99], [6.06, 1.16, 18.06], [4.0, 7.4, 18.06], [1.71, 7.07, 18.54], [1.64, 0.82, 18.54], [3.36, 2.36, 18.73], [6.7, 8.6, 18.73], [2.37, 4.89, 18.98], [0.98, 11.13, 18.98], [4.33, 9.84, 19.57], [5.72, 3.6, 19.57], [3.34, 12.37, 19.82], [0.01, 6.13, 19.82], [4.99, 7.66, 20.01], [5.06, 1.41, 20.01], [0.65, 1.08, 20.49], [2.7, 7.33, 20.49], [3.96, 11.06, 20.56], [6.09, 4.81, 20.56], [2.5, 5.19, 21.22], [0.81, 11.39, 21.25], [5.28, 11.63, 21.36], [4.77, 5.44, 21.33], [0.46, 4.34, 21.69], [2.87, 10.57, 21.66], [2.93, 3.04, 22.01], [0.46, 9.25, 22.17], [4.81, 8.16, 22.41], [5.25, 1.78, 22.26], [0.82, 2.22, 22.35], [2.56, 8.51, 22.37], [6.05, 8.81, 23.28], [4.1, 2.61, 23.04], [2.64, 6.35, 23.19], [0.72, 0.06, 23.13], [5.12, 12.24, 23.73], [4.76, 6.02, 23.69], [6.52, 7.46, 24.16], [3.6, 1.62, 24.24], [5.66, 10.04, 24.23], [4.78, 3.84, 23.82], [0.84, 2.5, 24.5], [2.54, 8.81, 24.6], [1.11, 4.8, 25.87], [3.28, 11.42, 24.68], [1.55, 0.32, 25.13], [1.71, 6.87, 25.22], [3.97, 5.52, 25.71], [6.07, 0.04, 25.66], [0.84, 3.19, 25.96], [2.79, 10.13, 25.56], [5.92, 10.62, 26.58], [4.07, 3.3, 25.93], [2.09, 2.33, 26.66], [1.38, 10.69, 26.13], [3.83, 9.78, 26.72], [6.1, 2.94, 26.66], [0.99, 11.89, 47.02], [2.66, 1.13, 46.79], [2.66, 10.08, 46.16], [0.99, 2.21, 45.58], [0.99, 8.53, 45.47], [0.98, 4.39, 45.49], [2.66, 7.28, 44.9], [0.99, 12.45, 44.61], [2.66, 2.57, 44.04], [2.66, 11.2, 43.98], [2.66, 4.99, 44.25], [0.98, 9.57, 43.59], [0.98, 5.79, 42.7], [2.66, 7.81, 42.34], [0.99, 1.75, 42.3], [2.66, 11.92, 41.92], [2.66, 3.33, 41.12], [0.99, 11.18, 40.62], [0.98, 4.91, 40.6], [0.99, 8.85, 40.61], [2.66, 6.21, 39.89], [0.98, 0.87, 39.76], [2.66, 10.72, 39.04], [2.66, 2.17, 39.05], [2.66, 8.38, 39.03], [0.98, 3.74, 38.53], [0.99, 7.67, 37.68], [0.98, 11.6, 37.25], [2.66, 5.35, 37.35], [2.66, 1.43, 36.92], [2.66, 9.98, 36.07], [0.98, 2.14, 35.57], [0.99, 8.41, 35.55], [0.98, 4.47, 35.57], [2.66, 7.11, 34.84], [0.99, 12.45, 34.72], [2.66, 2.6, 33.99], [2.66, 11.15, 34.0], [2.66, 4.93, 33.99], [0.99, 9.58, 33.48], [0.97, 5.71, 32.76], [2.68, 8.01, 32.13], [0.96, 1.58, 32.25], [2.67, 12.02, 31.87], [2.69, 3.31, 31.06], [1.02, 11.28, 30.33], [0.98, 4.89, 30.72], [1.1, 8.94, 30.43], [2.63, 6.26, 30.2], [0.9, 1.03, 29.7], [2.71, 10.9, 29.09], [2.58, 2.25, 29.08], [2.82, 8.78, 28.7], [0.97, 3.92, 28.73], [1.11, 7.53, 27.37], [2.64, 5.64, 27.9], [4.34, 11.89, 47.02], [6.01, 1.13, 46.79], [6.01, 10.08, 46.16], [4.34, 2.21, 45.58], [4.34, 8.53, 45.47], [4.34, 4.39, 45.49], [6.01, 7.28, 44.9], [4.34, 12.45, 44.61], [6.01, 2.57, 44.04], [6.01, 11.2, 43.98], [6.01, 4.99, 44.25], [4.34, 9.57, 43.59], [4.34, 5.79, 42.7], [6.01, 7.81, 42.34], [4.34, 1.75, 42.3], [6.01, 11.92, 41.92], [6.01, 3.33, 41.12], [4.34, 11.18, 40.62], [4.34, 4.91, 40.6], [4.34, 8.85, 40.61], [6.01, 6.21, 39.89], [4.34, 0.87, 39.76], [6.01, 10.72, 39.04], [6.01, 2.17, 39.05], [6.01, 8.38, 39.03], [4.34, 3.74, 38.53], [4.34, 7.67, 37.68], [4.34, 11.6, 37.25], [6.01, 5.35, 37.35], [6.01, 1.43, 36.92], [6.01, 9.98, 36.07], [4.34, 2.14, 35.57], [4.34, 8.41, 35.55], [4.33, 4.47, 35.57], [6.01, 7.11, 34.84], [4.34, 12.45, 34.72], [6.01, 2.6, 33.99], [6.01, 11.15, 34.0], [6.01, 4.93, 33.99], [4.34, 9.58, 33.48], [4.35, 5.7, 32.7], [6.03, 7.99, 32.39], [4.33, 1.66, 32.23], [6.03, 12.01, 31.88], [5.94, 3.33, 31.03], [4.38, 11.34, 30.35], [4.33, 4.96, 30.67], [4.4, 8.98, 30.48], [6.06, 6.25, 30.09], [4.34, 1.06, 29.65], [6.05, 10.64, 28.79], [6.0, 2.33, 29.0], [6.06, 8.31, 29.18], [4.2, 3.79, 28.34], [4.43, 7.39, 28.02], [5.96, 5.6, 27.51]], "relaxed_positions_A": [[6.11, 12.44, 6.75], [3.95, 6.2, 6.74], [1.37, 5.32, 7.18], [1.98, 11.56, 7.18], [4.15, 11.78, 7.33], [5.9, 5.54, 7.33], [2.78, 5.9, 7.81], [0.57, 12.14, 7.81], [6.0, 3.56, 7.94], [4.06, 9.8, 7.94], [1.89, 9.42, 8.45], [1.46, 3.18, 8.44], [3.22, 4.62, 8.75], [0.14, 10.86, 8.76], [2.46, 7.21, 8.76], [0.9, 0.96, 8.75], [4.38, 12.09, 9.47], [5.68, 5.85, 9.47], [3.31, 2.07, 9.59], [0.04, 8.31, 9.59], [5.1, 9.9, 9.86], [4.96, 3.65, 9.86], [0.61, 3.32, 10.38], [2.74, 9.56, 10.38], [3.93, 0.82, 10.42], [6.12, 7.07, 10.42], [2.55, 7.39, 11.04], [0.8, 1.15, 11.04], [5.23, 1.47, 11.18], [4.82, 7.71, 11.18], [0.48, 6.57, 11.54], [2.87, 0.33, 11.54], [2.92, 5.27, 11.78], [0.43, 11.52, 11.78], [4.77, 10.41, 12.18], [5.29, 4.16, 12.18], [0.85, 4.43, 12.25], [2.5, 10.67, 12.25], [6.09, 11.03, 12.93], [3.96, 4.79, 12.93], [2.7, 8.52, 13.0], [0.65, 2.27, 13.0], [5.06, 1.94, 13.48], [4.99, 8.19, 13.48], [0.01, 9.72, 13.67], [3.34, 3.47, 13.67], [5.72, 12.25, 13.92], [4.33, 6.0, 13.92], [0.98, 4.72, 14.51], [2.37, 10.96, 14.51], [6.7, 7.25, 14.76], [3.36, 1.0, 14.76], [1.64, 2.53, 14.95], [1.71, 8.78, 14.95], [4.0, 8.45, 15.43], [6.06, 2.2, 15.43], [0.61, 5.93, 15.5], [2.74, 12.18, 15.5], [5.86, 0.05, 16.17], [4.2, 6.29, 16.17], [1.94, 6.56, 16.24], [1.41, 0.31, 16.24], [3.79, 11.69, 16.64], [6.27, 5.44, 16.64], [6.27, 10.4, 16.84], [3.79, 4.16, 16.84], [1.41, 3.05, 17.25], [1.94, 9.29, 17.25], [4.2, 9.55, 17.32], [5.86, 3.31, 17.32], [2.74, 3.67, 17.99], [0.61, 9.91, 17.99], [6.06, 1.16, 18.06], [4.0, 7.4, 18.06], [1.71, 7.07, 18.54], [1.64, 0.82, 18.54], [3.36, 2.36, 18.73], [6.7, 8.6, 18.73], [2.37, 4.89, 18.98], [0.98, 11.13, 18.98], [4.33, 9.84, 19.57], [5.72, 3.6, 19.57], [3.34, 12.37, 19.82], [0.01, 6.13, 19.82], [4.99, 7.66, 20.01], [5.06, 1.41, 20.01], [0.65, 1.08, 20.49], [2.7, 7.33, 20.49], [3.96, 11.06, 20.56], [6.09, 4.81, 20.56], [2.5, 5.2, 21.24], [0.81, 11.4, 21.26], [5.28, 11.64, 21.35], [4.77, 5.45, 21.31], [0.46, 4.33, 21.68], [2.87, 10.57, 21.66], [2.94, 3.04, 21.97], [0.46, 9.26, 22.14], [4.8, 8.18, 22.38], [5.27, 1.78, 22.24], [0.84, 2.22, 22.35], [2.55, 8.51, 22.38], [6.05, 8.82, 23.25], [4.1, 2.61, 23.02], [2.65, 6.35, 23.18], [0.72, 0.06, 23.13], [5.12, 12.24, 23.73], [4.76, 6.02, 23.7], [6.54, 7.46, 24.1], [3.58, 1.61, 24.2], [5.68, 10.05, 24.21], [4.77, 3.85, 23.8], [0.82, 2.5, 24.48], [2.56, 8.82, 24.6], [1.11, 4.8, 25.85], [3.29, 11.43, 24.71], [1.54, 0.32, 25.14], [1.68, 6.89, 25.23], [3.98, 5.51, 25.7], [6.07, 0.05, 25.65], [0.83, 3.19, 25.94], [2.8, 10.13, 25.58], [5.91, 10.64, 26.6], [4.07, 3.3, 25.92], [2.08, 2.33, 26.65], [1.37, 10.68, 26.13], [3.84, 9.77, 26.74], [6.09, 2.96, 26.64], [1.0, 11.92, 47.09], [2.67, 1.16, 46.87], [2.67, 10.11, 46.24], [0.99, 2.24, 45.66], [1.0, 8.56, 45.55], [0.99, 4.42, 45.56], [2.67, 7.3, 44.98], [1.0, 12.48, 44.68], [2.67, 2.59, 44.12], [2.67, 11.23, 44.06], [2.67, 5.02, 44.32], [0.99, 9.6, 43.67], [0.99, 5.82, 42.77], [2.67, 7.84, 42.41], [1.0, 1.78, 42.37], [2.67, 11.94, 41.99], [2.67, 3.36, 41.19], [0.99, 11.21, 40.69], [0.99, 4.94, 40.67], [1.0, 8.88, 40.69], [2.67, 6.24, 39.96], [0.99, 0.9, 39.84], [2.67, 10.74, 39.11], [2.67, 2.2, 39.13], [2.67, 8.41, 39.11], [0.99, 3.77, 38.61], [1.0, 7.7, 37.75], [0.99, 11.62, 37.33], [2.67, 5.38, 37.42], [2.67, 1.46, 37.0], [2.67, 10.01, 36.15], [0.99, 2.17, 35.64], [0.99, 8.44, 35.62], [0.99, 4.5, 35.64], [2.67, 7.14, 34.92], [0.99, 12.48, 34.8], [2.67, 2.63, 34.06], [2.67, 11.18, 34.08], [2.67, 4.96, 34.06], [0.99, 9.6, 33.56], [0.98, 5.8, 32.8], [2.68, 8.01, 32.24], [0.97, 1.6, 32.32], [2.68, 12.06, 31.91], [2.7, 3.31, 31.08], [1.01, 11.28, 30.41], [0.99, 4.92, 30.76], [1.08, 8.93, 30.52], [2.63, 6.33, 30.16], [0.9, 1.01, 29.74], [2.7, 10.88, 29.12], [2.59, 2.23, 29.09], [2.8, 8.71, 28.79], [0.98, 3.95, 28.72], [1.1, 7.52, 27.34], [2.64, 5.62, 27.89], [4.35, 11.92, 47.09], [6.02, 1.16, 46.87], [6.02, 10.11, 46.24], [4.35, 2.24, 45.66], [4.35, 8.56, 45.55], [4.35, 4.42, 45.56], [6.02, 7.3, 44.98], [4.35, 12.48, 44.68], [6.02, 2.59, 44.12], [6.02, 11.23, 44.06], [6.02, 5.02, 44.32], [4.35, 9.6, 43.67], [4.35, 5.82, 42.77], [6.02, 7.84, 42.41], [4.35, 1.78, 42.37], [6.02, 11.94, 41.99], [6.02, 3.36, 41.19], [4.35, 11.21, 40.69], [4.35, 4.94, 40.67], [4.35, 8.88, 40.69], [6.02, 6.24, 39.96], [4.34, 0.9, 39.84], [6.02, 10.74, 39.11], [6.02, 2.2, 39.13], [6.02, 8.41, 39.11], [4.35, 3.77, 38.61], [4.35, 7.7, 37.75], [4.35, 11.62, 37.33], [6.02, 5.38, 37.42], [6.02, 1.46, 37.0], [6.02, 10.01, 36.15], [4.35, 2.17, 35.64], [4.35, 8.44, 35.62], [4.34, 4.5, 35.64], [6.02, 7.14, 34.92], [4.35, 12.48, 34.8], [6.02, 2.63, 34.06], [6.02, 11.18, 34.08], [6.02, 4.96, 34.06], [4.35, 9.6, 33.56], [4.36, 5.78, 32.72], [6.04, 8.01, 32.45], [4.34, 1.66, 32.29], [6.04, 12.08, 31.95], [5.95, 3.33, 31.05], [4.38, 11.34, 30.41], [4.33, 5.0, 30.7], [4.41, 8.96, 30.54], [6.07, 6.25, 30.07], [4.35, 1.04, 29.69], [6.05, 10.65, 28.8], [6.01, 2.33, 29.01], [6.06, 8.33, 29.17], [4.2, 3.81, 28.32], [4.42, 7.36, 28.01], [5.97, 5.58, 27.52]], "largest_force_eV_per_A": 0.01}, "notes_on_the_results": {"warnings": ["In the slab of SrGd₂O₄, the elements' potentials have shifted from the bulk's by amounts that differ by 0.29 eV, and their mean places its edges.", "SrGd₂O₄'s bare levels, and so the dipole, are those of its partly filled plane, and may be far from a real surface's. So may the line-up, where the crystals hardly bond.", "The joined cell has rearranged, moving an atom of O in Y₂SiO₅ by 2.0 Å, and another search could end elsewhere."]}, "run_times": ["structure search with the learned potential PET-MAD and D3 (240 atoms): 725 s on 16 vCPUs (AMD EPYC).", "r²SCAN+rVV10 potentials and edges of a bulk crystal in our DFT code (32 atoms): 22 s on 16 vCPUs (Intel Xeon).", "HSE06 band edges of a bulk crystal in our DFT code (32 atoms): 7 s on 60 vCPUs (AMD EPYC).", "r²SCAN+rVV10 potentials and edges of a bulk crystal in our DFT code (28 atoms): 7 s on 16 vCPUs (AMD EPYC).", "HSE06 band edges of a bulk crystal in our DFT code (28 atoms): 85 s on 60 vCPUs (AMD EPYC).", "r²SCAN+rVV10 relaxation of a slab in our DFT code, 5 runs (112 to 240 atoms): 1,126 to 6,303 s each on 16 vCPUs (AMD EPYC, Intel Xeon).", "r²SCAN+rVV10 single point of a slab in our DFT code, 3 runs (112 to 240 atoms): 601 to 2,108 s each on 16 vCPUs (Intel Xeon).", "r²SCAN+rVV10 relaxation of a slab in our DFT code, 2 runs (128 atoms): 328 to 345 s each on 16 vCPUs (Intel Xeon).", "r²SCAN+rVV10 single point of a slab in our DFT code, 2 runs (128 atoms): 67 to 97 s each on 16 vCPUs (Intel Xeon)."]}